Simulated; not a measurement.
{"formula": "Na4InSbO6", "space_group": "C2", "property": "effective masses", "method": {"name": "r²SCAN without spin–orbit coupling or phonons, as the bare bands' conductivity masses, averaged over each edge's carriers at 300 K", "program": "The DFT code and BoltzTraP2 26.3.1", "known_error": "We have no test on bands as narrow as its holes', whose masses depend strongly on the functional, and whose real carriers often hop as small polarons, while in our tests the electrons' masses of 12 semiconductors were 8% off HSE06's."}, "notes": ["A carrier's mass is the harmonic mean over directions.", "The distance to the next band is the least at one k-point, among the states within 0.1 eV of the edge.", "Coordinates of k are in the reciprocal axes of the conventional cell.", "The remaining notes are on the crystal's structure and ground state.", "The gap in r²SCAN is typically 20 to 30% too narrow, by our tests."], "values": {"electron_mass_mₑ": 0.36, "electron_masses_by_direction_mₑ": {"at 2° from the normal to the ab plane": 0.4, "across that direction": 0.35}, "electron_density_of_states_mass_mₑ": 0.36, "effective_density_of_conduction_states_at_300_K_per_cm3": 5.4e+18, "conduction_bottom_at": "Γ", "distance_to_the_next_conduction_band_eV": 3.78, "hole_mass_mₑ": 12, "hole_masses_by_direction_mₑ": {"at 2° from the normal to the bc plane": 8.2, "along b": 14, "at 2° from c": 20}, "hole_density_of_states_mass_mₑ": 23, "effective_density_of_valence_states_at_300_K_per_cm3": 2.7e+21, "valence_top_at": "near k = (0.33, 0.97, −0.38)", "distance_to_the_next_valence_band_eV": 0.0}, "structure": {"cell": {"a": 5.573, "b": 9.623, "c": 5.735, "beta": 109.36}, "sites": [["Na", "2a", 0, 0, 0], ["Na", "2a", 0, 0.318, 0], ["Na", "2a", 0, 0.6585, 0], ["Na", "2b", 0, 0.1592, 0.5], ["In", "2b", 0, 0.8264, 0.5], ["Sb", "2b", 0, 0.4918, 0.5], ["O", "4c", 0.205, 0.6475, 0.7132], ["O", "4c", 0.2263, 0.4816, 0.2902], ["O", "4c", 0.2379, 0.3484, 0.714]], "relaxed_in": "r²SCAN", "starting_structure": "a guess, made by putting other elements into another crystal's structure, and relaxing or resizing it with learned potentials"}, "ground_state": {"method": "r²SCAN", "program": "dft", "energy_above_hull_meV_per_atom": 0, "magnetic_order": "none"}, "run_times": {"this_property": ["r²SCAN single point with band energies, 5 runs (12 atoms, 4×4×4 k-mesh): from 17 s (bands at 140 k-points) to 24 s (bands at 320 k-points) on 16 vCPUs (Intel Xeon), summing to 1.7 min.", "r²SCAN single point with band energies (12 atoms, 4×4×4 k-mesh, bands at 1 k-point): 14 s on 4 vCPUs (Intel Xeon).", "BoltzTraP2, band interpolation and Boltzmann transport (12 atoms, 5 bands, 523 irreducible k-points): 10 s on 4 vCPUs (Intel Xeon).", "Together these used 29 vCPU-minutes."]}}